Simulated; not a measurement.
{"property": "local vibrational modes of a defect", "host": "α-quartz SiO₂", "formula": "SiO2", "defect": "C on a site of O paired with Ge on a site of Si", "symbol": "C_O–Ge_Si", "charge": "-2", "space_group_of_the_host": "P3_221", "series": ["Local modes of C on a site of O paired with another defect, in α-quartz SiO₂", "Local modes of C_O–Ge_Si in α-quartz SiO₂, by charge", "Local modes of C_O–Ge_Si(-2) across hosts"], "method": "Every value is calculated by DFT, and not measured, in the plane-wave PAW program VASP 6.6.1, and is in the meta-GGA r²SCAN unless it's under another method's name. The cell has 72 sites, on the lattice of r²SCAN in our DFT code, with one mean-value k-point, a cutoff of 500 eV and the PAW files C_GW_new, Ge_d, O_GW_new and Si. Its charge has a uniform background, and its forces no correction for that. Each run began with a rough one in PBEsol, from neutral atoms, whose mismatch in charge can set off a BRMIX warning there. The form and spin that it starts from were the lowest at this charge in HSE06, in a search of many sites, shapes and spins in our DFT code, on an earlier build, in which this charge is stable for some Fermi levels. That leaves out states whose carrier spreads into the host's bands. Such a search misses a lower form in about 4% of cases. r²SCAN relaxed that start, and moved the light atom (C#1) by ±0.02 Å along three axes. The other force constants began as the perfect supercell's in r²SCAN, with guessed springs for new bonds. Those that a local mode needs were then calculated, by further moves along it, until at least 95% of it lay along calculated moves. That analysis is by our own code. To compare methods, the screened hybrid HSE06 and the GGAs PBEsol and RPBE were each set to relax the defect in that cell, and to move it there along the highest of those modes, up to three (only the highest of a degenerate set), allowing for a small change in their shape. All keep that one lattice. Each method's own would change its values. There is no dispersion term, spin–orbit coupling, temperature or zero-point expansion of the lattice.", "lab_check": "For modes of heavier atoms, r²SCAN passed a check against 45 measured lines in semiconductors, with none in an oxide. It found no mode for one. Its harmonic values of the rest were 2.0% off on average and 9% at worst, and its changes between defects in one host were 8% off, with the right sign in 269 of the 270 that were over 3%. HSE06 was about 2% off, and PBEsol and RPBE 3 to 4% too low. Over both H and heavier atoms, 45 isotope shifts were 4.6% off. Most of the measured lines were read in abstracts, reviews and tables, and no mode in a gap of the host's bands was among them.", "known_error": "In 95 defects in oxides, nitrides and other crystals with wide gaps, a cell of about twice this size changed local modes by 0.5% on average and 2.6% at most, but for one that relaxed otherwise. A 2×2×2 k-mesh changed those of about 120 defects by 0.2% on average and 3% at most. Harder PAW files at 950 eV changed 115 defects' modes by 0.5% on average and 7% at most. Moving every atom changed three defects' by at most 0.2%. A mode near a band's edge can count as local in one cell and not in another, and one can be missed if it's weakly localised, above all in a gap, or if it lies mostly on a displaced neighbour. Under 1,000 cm⁻¹ HSE06's values, which come from its forces, are now and then rough. ", "definitions": "A local mode here lies outside the perfect crystal's phonon bands (over 1% above their top, or in a gap and 2.5% clear of them), and has at least 30% of its kinetic energy on the light atoms and their neighbours. The defect's other atoms may have modes of their own, which are given apart, and only where they were calculated and lie over 2% above the bands. The point group is that of the atoms within about 3 Å of the defect, to 0.05 Å. Modes that it makes degenerate are given as one, at their mean, since the cell's shape and its k-points can split them, and can lower the point group too. Wavenumbers are harmonic unless they're called anharmonic, and are for each element's commonest isotope. Whether a mode shows in infrared absorption or Raman scattering isn't calculated. A light atom's force constants and own wavenumbers are with every other atom held, along its three principal axes, and aren't lines of a spectrum. Its quartiles are those of the wavenumbers among which its kinetic energy along that axis is shared once all atoms move. Inside the host's bands these are rough, since they rest mostly on the perfect crystal's force constants, and are no sharp lines. A small v is a vacancy.", "notes": ["RPBE has no value for a mode that may mix strongly with others in that method, or that it found unstable."], "structure_in_r²SCAN": {"shape": "One Si lies between the sites, with 3 O at 1.63 to 1.65 Å and 1 C at 1.79 Å. One C lies 0.55 Å from a 2-fold site of O, with 2 Si at 1.75 to 1.79 Å and 1 Ge at 1.82 Å. One Ge lies on a 4-fold site of Si, with 3 O at 1.74 to 1.81 Å and 1 C at 1.82 Å. A 4-fold site of Si is empty, 1.31 Å from the Si, 3.10 Å from the C and 4.24 Å from the Ge.", "point_group": "C1", "atoms_Å": {"C#1": "0.000 0.000 0.000", "Si#2": "-0.947 0.308 -1.440", "Si#3": "0.378 1.216 1.254", "Ge#4": "0.572 -1.688 0.349", "O#5": "0.619 -2.853 -0.936", "Si#6": "-1.845 -2.149 2.196", "O#7": "-0.374 -2.489 1.664"}, "largest_force_left_eV/Å": 0.003}, "electrons_in_r²SCAN": {"net_spin_μB": 0, "least_gap_within_one_spin_at_the_k_point_eV": 4.23, "energies_of_other_net_spins_above_it_unrelaxed_eV": {"2 μB": 4.52}}, "top_of_the_host's_phonon_bands_in_r²SCAN": "1226 cm⁻¹, from the force constants of a perfect cell of 144 sites. Those lack the long-range field of the longest longitudinal optical waves, which may lie higher, or in a gap. Without that field a gap among the optical bands can also close, and a mode in it then isn't listed.", "local_modes": [{"r²SCAN_wavenumber_cm⁻¹": 981, "degeneracy": 1, "lies": "in the gap between the host's phonon bands, from 861 to 1062 cm⁻¹", "shares_of_its_kinetic_energy": {"C#1": 0.5, "O#7": 0.15, "O#5": 0.1, "Si#6": 0.08, "Si#3": 0.05}, "moves_for_a_longest_of_1": {"C#1": "-0.14 0.97 0.19", "Si#2": "0.03 -0.10 0.00", "Si#3": "-0.03 -0.16 -0.12", "Ge#4": "0.02 -0.05 0.04", "O#5": "0.12 -0.32 -0.19", "Si#6": "-0.24 0.04 0.10", "O#7": "0.43 -0.05 -0.19"}, "changes_of_bonds_with_those_moves": {"C#1–Si#2": -0.13, "C#1–Si#3": -0.97, "C#1–Ge#4": 0.97}, "direction_of_C#1's_move": "79° from the c axis", "isotopes_in_r²SCAN": [{"change": "¹³C in place of ¹²C at C#1", "no_value": "It then mixes with other modes, or no longer counts as local."}], "by_method_cm⁻¹": {"r²SCAN": 981, "HSE06": 995, "PBEsol": 958}, "methods'_range_as_%_of_their_mean": 3.7}], "light_atoms_in_r²SCAN": [{"atom": "C#1", "neighbours_Å": {"Si#2": 1.751, "Si#3": 1.787, "Ge#4": 1.816}, "principal_axes": [{"axis": "-0.52 0.29 -0.80", "force_constant_eV/Å²": 45.0, "own_wavenumber_cm⁻¹": 1010, "quartiles_cm⁻¹": [1030, 1070, 1110]}, {"axis": "0.02 -0.93 -0.36", "force_constant_eV/Å²": 38.1, "own_wavenumber_cm⁻¹": 929, "quartiles_cm⁻¹": [960, 980, 980]}, {"axis": "0.85 0.21 -0.48", "force_constant_eV/Å²": 6.05, "own_wavenumber_cm⁻¹": 370, "quartiles_cm⁻¹": [240, 400, 440]}]}], "bonds_by_method_Å": {"mean from C#1 to Si#2 and Si#3": {"r²SCAN": 1.769, "HSE06": 1.766, "PBEsol": 1.774, "RPBE": 1.774}}, "host_crystal": {"primitive_cell_Å": ["4.9192 0.0000 0.0000", "-2.4596 4.2602 0.0000", "0.0000 0.0000 5.4160"], "supercell_matrices": {"72 sites": [[-1, -2, -1], [1, 2, -1], [2, 0, -1]]}}, "run_times": ["r²SCAN relaxation, force constants and local modes, in VASP, in the small cell (72 atoms): 3,393 s on 16 vCPUs (AMD EPYC).", "HSE06 relaxation and displacements, in VASP, in the small cell (72 atoms): 2,973 s on 16 vCPUs (AMD EPYC).", "PBEsol relaxation and displacements, in VASP, in the small cell (72 atoms): 260 s on 16 vCPUs (Intel Xeon).", "RPBE relaxation and displacements, in VASP, in the small cell (72 atoms): 304 s on 16 vCPUs (AMD EPYC).", "r²SCAN single point at another spin, in VASP, in the small cell (72 atoms): 234 s on 16 vCPUs (AMD EPYC)."]}